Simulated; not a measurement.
{"formula": "V12Pt3Si", "space_group": "Pmmm", "property": "Bader charges", "method": {"name": "r²SCAN, with Bader's analysis of the density", "program": "our DFT code", "known_error": "In our tests on over 100 crystals, our DFT code's and VASP's mean charges of an element differed by 0.01 e in the median, and by about 0.3 e at most, in perchlorates, where our DFT code's match a calculation with all the electrons."}, "notes": ["Sites are numbered by element in the order of the structure's list, and are given only where an element's atoms differ by 0.05 e or more.", "A Bader charge is not an oxidation state: in a salt it's usually smaller, and in an alloy it also counts how the atoms share the space.", "Our own script averages the atoms' charges, and gives any maximum of the density on a bond between two like atoms of a non-metal or metalloid to those atoms.", "Electrons between the atoms, as in an electride, count as an atom's unless the density has a maximum there.", "The values leave out spin–orbit coupling."], "structure": {"cell": {"a": 4.751, "b": 4.766, "c": 9.519}, "sites": [["V", "2i", 0.2511, 0, 0], ["V", "2j", 0.2547, 0, 0.5], ["V", "2r", 0, 0.5, 0.1219], ["V", "2r", 0, 0.5, 0.3727], ["V", "4v", 0.5, 0.2504, 0.2576], ["Pt", "1f", 0.5, 0.5, 0], ["Pt", "2q", 0, 0, 0.2478], ["Si", "1h", 0.5, 0.5, 0.5]], "relaxed_in": "r²SCAN", "starting_structure": "a guess, made by putting other elements into another crystal's structure, and relaxing or resizing it with learned potentials"}, "values": {"mean_charges_e": {"V": 0.7, "Pt": -2.3, "Si": -1.48}, "charges_of_unlike_sites_e": {"V1": 0.78, "V2": 0.64, "V3": 0.79, "V4": 0.61, "V5": 0.69, "Pt1": -2.27, "Pt2": -2.32}, "mean_basin_volumes_Å3": {"V": 10.9, "Pt": 22.3, "Si": 18.0}}, "ground_state": {"method": "r²SCAN", "program": "our DFT code", "energy_above_hull_meV_per_atom": 0, "magnetic_order": "none"}, "run_times": {"this_property": ["Our DFT code, r²SCAN single point with Bader charges (16 atoms, 448 k-points): 23 s on 16 vCPUs (AMD EPYC)."]}}